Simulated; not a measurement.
{"material": "Fm-3m Pd(110) on Fd-3m La₂Hf₂O₇(110)", "family": "metals on semiconductors and insulators", "design": {"substrate": "La2Hf2O7", "film": "Pd", "fit": 1}, "method": "One abrupt interface between two stoichiometric slabs in vacuum, at 0 K, with the film strained to the substrate. Indices are on the axes of each space group's standard setting. Each crystal was relaxed beforehand in r²SCAN+rVV10 in VASP. The learned potential PET-MAD ranked its faces and endings, and with D3 chose the arrangement, and but for magnetic metals and some other magnets set the film's thinning and inner displacements and each slab's far face, which DFT holds as they are. r²SCAN+rVV10 in our DFT code (PAW, 480 eV, dipole correction) relaxed up to 6 Å on each side of the interface, and the same atoms of each slab alone, for up to three pairs of endings. The values are those of the pair with the highest work of separation less the cost of its two cuts, which is the potential's less what the bare slabs gain in DFT. Band edges are those of the unstrained bulk crystals in HSE06, plus any spin–orbit shift from r²SCAN in VASP, lined up by the atoms' potentials in each slab's middle, and followed to the interface along any field there.", "check_against_measurements": {"summary": "The barriers were compared with published measurements on 249 pairs, whatever face was measured and with a pair's two barriers related by its measured gap, and were 0.45 eV off for electrons and 0.53 for holes (root mean square), with the largest misses on wide gaps. Their differences between two substrates under one metal beat predicting none, though for electrons only narrowly without the gaps of over 5 eV, but those between two metals on one substrate didn't: they were 0.44 eV off against 0.38, though 70% of those measured at 0.2 eV or more had the right sign. The works were compared with those of 62 pairs, mostly from liquid drops on ceramics or glass and then raised by 28% (the median by which the solid metals' calculated surface energies exceed their liquids' measured surface tensions), and were 0.76 J/m² too high on average, most of all on nitrides, SiC and diamond, and their differences were worse than predicting none (1.04 against 0.54 J/m²). The dipole is unchecked. Where two metals' barriers were calculated to differ by 0.65 eV or more, the measured difference was typically a third of that, so a ranking of metals is the calculation's, and may not hold in real contacts. The 25 electron barriers that were calculated at 0.6 eV or less, with 1.5 eV or more for holes, were 0.5 eV too low on average. About a fifth of the library was added after this comparison: most of its magnets, ordered alloys and semimetals, every crystal of over 24 atoms, and those with Pr, Nd or a noble gas. Eleven electron barriers with those metals, seven of them Cr's, were then 0.77 eV off, or 0.43 without Cr on BN, which was 2.2 eV too low. Three more were stopped unfinished.", "properties": {"electron barrier": {"bar": "missed, with an error in a change of substrate of 0.63 eV, against a bar of 0.40 and 1.31 for predicting no change", "least_change_taken_as_resolved": "0.65 eV"}, "hole barrier": {"bar": "missed, with an error in a change of substrate of 0.80 eV, against a bar of 0.40 and 1.71 for predicting no change", "least_change_taken_as_resolved": "0.8 eV"}}, "failed": {"a barrier's change between two metals on one substrate": "an error of 0.44 eV, against a bar of 0.40 and 0.38 for predicting no change", "work of separation": "an error in a change of 1.04 J/m², against a bar of 0.45 and 0.54 for predicting no change"}}, "known_limit": "Against measurements of liquid metals on crystals with a gap, this method's works of separation did worse than predicting no change. They are those of ideal, clean faces, and can be many times the measured ones, above all on diamond, SiC and nitrides. Our DFT code often warns that a k-mesh, which is shifted off Γ, lacks the crystal's symmetry. For 107 bulk crystals with that warning, the HSE06 gaps were within 0.1 eV of VASP's. Its effect on the slabs is untested.", "warnings": ["Nothing tests how far the two crystals would react in time, or whether this interface could be grown. Other faces, endings or oxygen contents can give very different values."], "caution": "Some of these results are doubtful; see the notes after them.", "substrate": {"formula": "La2Hf2O7", "space_group": "Fd-3m", "lattice_lengths_A": [10.736, 10.736, 10.736], "face": "(110)", "cells_in_the_ending": 1, "outer_planes_before_relaxing": "O₂, LaHf at 0.3 Å, O₂ at 0.7 Å, La₂Hf₂O₆ at 2.2 Å (the cut goes through a plane of O₄, and leaves it partly filled, with O₂)", "on_the_relaxed_bare_face": "each element's outermost atom lies at a depth of 0.0 Å for O, 0.2 Å for La and 0.3 Å for Hf", "hse06_gap_eV": 5.9, "r2scan_rvv10_gap_without_spin_orbit_coupling_eV": 4.76, "spin_orbit_coupling_included": true, "bare_ionisation_energy_eV": 6.66, "bare_electron_affinity_eV": 0.76}, "film": {"formula": "Pd", "space_group": "Fm-3m", "lattice_lengths_A": [3.897, 3.897, 3.897], "face": "(110)", "cells_in_the_ending": 1, "outer_planes_before_relaxing": "Pd, Pd at 1.4 Å, Pd at 2.8 Å", "note": "The lattice lengths are the unstrained crystal's, and the bare levels the strained film's.", "bare_work_function_eV": 4.97}, "fit": "8 cells of Pd(110) on 1 of La₂Hf₂O₇(110), with [001] along [1-10], in 81.5 Å² and 182 atoms; the film is strained by −2.6% and −2.6% in the plane and +3.6% along its normal", "values": {"electron_barrier_eV": 2.83, "hole_barrier_eV": 3.08, "work_of_separation_J_per_m2": 1.14, "shortest_distance_across_A": 2.02, "interface_dipole_eV": 1.39}, "standard_errors": {}, "definitions": {"electron_barrier_eV": "The substrate's conduction edge less the Fermi level.", "hole_barrier_eV": "The Fermi level less the substrate's valence edge.", "work_of_separation_J_per_m2": "The energy to part the interface into two relaxed slabs, with the film still strained.", "shortest_distance_across_A": "The shortest distance between an atom of the substrate and one of the film.", "interface_dipole_eV": "How far joining raises the film's levels against the substrate's, from where a common vacuum level puts them."}, "search": ["the learned potential PET-MAD, with D3's dispersion, relaxed 32 placings, and has a work of separation of 1.14 J/m² for this one", "La₂Hf₂O₇ ends, before relaxing and in one cell of its face, in O₂, LaHf at 0.3 Å, O₂ at 0.7 Å, La₂Hf₂O₆ at 2.2 Å (the cut goes through a plane of O₄, and leaves it partly filled, with O₂)"], "other_endings": [], "bonding": "shortest distance across 2.02 Å (Pd–O, the film's atom first); contacts within 1.17 times their covalent radii and 0.7 Å of both atoms' shortest: Pd–O 4.9 per nm² at 2.02–2.20 Å, Pd–La 1.2 per nm² at 3.31 Å, Pd–Hf 1.2 per nm² at 3.38 Å", "structure": {"cell_A": [[7.592, 0.0, 0.0], [0.0, 10.736, 0.0], [0.0, 0.0, 46.08]], "symbols": "O O La Hf O O La La Hf Hf O O O O O O O O O O La La Hf Hf O O O O La La Hf Hf O O O O O O O O O O La La Hf Hf O O O O La La Hf Hf O O O O O O O O O O La La Hf Hf O O O O La La Hf Hf O O O O O O O O O O La La Hf Hf O O O O La La Hf Hf O O O O O O O O La Hf O O Pd Pd Pd Pd Pd Pd Pd Pd Pd Pd Pd Pd Pd Pd Pd Pd Pd Pd Pd Pd Pd Pd Pd Pd Pd Pd Pd Pd Pd Pd Pd Pd Pd Pd Pd Pd Pd Pd Pd Pd Pd Pd Pd Pd Pd Pd Pd Pd Pd Pd Pd Pd Pd Pd Pd Pd Pd Pd Pd Pd Pd Pd Pd Pd Pd Pd Pd Pd Pd Pd Pd Pd", "substrate_atoms": 110, "positions_from_the_learned_potential_A": [[5.9, 8.11, 6.9], [1.69, 8.11, 6.89], [3.79, 9.57, 7.1], [7.59, 9.23, 7.24], [1.48, 0.01, 7.45], [6.12, 0.01, 7.45], [1.92, 6.7, 8.86], [5.67, 6.7, 8.86], [1.8, 1.2, 9.05], [5.79, 1.2, 9.05], [3.79, 8.3, 8.92], [0.0, 5.51, 9.0], [0.0, 2.12, 8.98], [3.8, 0.72, 8.73], [0.0, 8.55, 9.05], [3.8, 5.18, 8.97], [1.58, 10.7, 10.56], [2.26, 2.7, 10.42], [5.34, 2.7, 10.42], [6.01, 10.7, 10.56], [7.59, 4.04, 10.72], [3.8, 9.26, 10.96], [7.59, 9.32, 10.95], [3.79, 4.1, 10.74], [6.01, 8.07, 11.23], [5.35, 5.36, 11.24], [2.24, 5.36, 11.24], [1.58, 8.07, 11.23], [5.69, 1.34, 12.76], [1.9, 1.34, 12.76], [5.69, 6.71, 12.76], [1.9, 6.71, 12.76], [7.59, 2.68, 12.76], [3.8, 10.74, 12.76], [3.8, 7.57, 12.76], [0.0, 5.85, 12.76], [3.8, 3.16, 12.76], [0.0, 10.26, 12.76], [5.35, 5.37, 14.32], [6.03, 8.05, 14.32], [1.56, 8.05, 14.32], [2.24, 5.37, 14.32], [3.8, 9.39, 14.66], [0.0, 4.03, 14.66], [3.8, 4.03, 14.66], [0.0, 9.39, 14.66], [2.24, 2.68, 15.0], [1.56, 10.74, 15.0], [6.03, 10.74, 15.0], [5.35, 2.68, 15.0], [1.9, 6.71, 16.56], [5.69, 6.71, 16.56], [1.9, 1.34, 16.56], [5.69, 1.34, 16.56], [3.8, 8.05, 16.56], [0.0, 5.37, 16.56], [0.0, 2.2, 16.56], [3.8, 0.48, 16.56], [0.0, 8.53, 16.56], [3.8, 4.89, 16.56], [1.56, 0.0, 18.12], [2.24, 2.68, 18.12], [5.35, 2.68, 18.12], [6.03, 0.0, 18.12], [0.0, 4.03, 18.46], [3.8, 9.39, 18.46], [0.0, 9.39, 18.46], [3.8, 4.03, 18.46], [6.03, 8.05, 18.8], [5.35, 5.37, 18.8], [2.24, 5.37, 18.8], [1.56, 8.05, 18.8], [5.66, 1.42, 20.34], [1.92, 1.41, 20.34], [5.71, 6.67, 20.35], [1.89, 6.67, 20.35], [7.59, 2.71, 20.38], [3.8, 0.03, 20.33], [3.8, 7.57, 20.35], [0.0, 5.87, 20.3], [3.8, 3.16, 20.38], [0.01, 10.28, 20.36], [5.36, 5.33, 21.86], [6.04, 8.05, 21.88], [1.55, 8.05, 21.88], [2.23, 5.33, 21.86], [3.8, 9.25, 22.13], [7.59, 4.0, 22.44], [3.8, 4.08, 22.39], [0.0, 9.34, 22.21], [2.24, 2.7, 22.7], [1.62, 10.71, 22.6], [5.98, 10.71, 22.59], [5.35, 2.71, 22.7], [1.94, 6.67, 24.17], [5.66, 6.66, 24.17], [1.82, 1.24, 24.08], [5.77, 1.24, 24.08], [3.8, 8.23, 24.11], [0.0, 5.48, 24.1], [0.0, 2.14, 24.17], [3.8, 0.85, 24.45], [7.59, 8.65, 24.12], [3.8, 5.15, 24.12], [1.47, 0.01, 25.69], [6.12, 0.0, 25.68], [3.8, 9.6, 26.03], [0.0, 9.26, 26.03], [5.9, 8.02, 26.08], [1.69, 8.03, 26.08], [5.7, 0.1, 39.19], [0.0, 1.44, 37.84], [5.7, 0.1, 36.39], [0.0, 1.44, 34.97], [5.7, 0.1, 33.57], [0.0, 1.44, 32.15], [5.68, 0.12, 30.68], [0.0, 1.49, 29.34], [5.79, 0.14, 27.87], [1.9, 0.1, 39.19], [3.8, 1.44, 37.84], [1.9, 0.1, 36.39], [3.8, 1.44, 34.97], [1.9, 0.1, 33.57], [3.8, 1.43, 32.14], [1.91, 0.12, 30.68], [3.8, 1.45, 29.22], [1.8, 0.14, 27.88], [5.7, 2.78, 39.19], [0.0, 4.13, 37.84], [5.7, 2.79, 36.39], [0.0, 4.13, 34.97], [5.7, 2.79, 33.57], [0.0, 4.12, 32.16], [5.68, 2.79, 30.73], [0.0, 4.12, 29.28], [5.72, 2.79, 27.87], [1.9, 2.78, 39.19], [3.8, 4.13, 37.84], [1.9, 2.79, 36.39], [3.8, 4.13, 34.97], [1.9, 2.79, 33.57], [3.8, 4.12, 32.16], [1.92, 2.79, 30.73], [3.8, 4.09, 29.26], [1.88, 2.79, 27.88], [5.7, 5.47, 39.19], [0.0, 6.81, 37.84], [5.7, 5.47, 36.39], [0.0, 6.81, 34.97], [5.7, 5.47, 33.57], [0.0, 6.82, 32.17], [5.69, 5.44, 30.76], [0.0, 6.74, 29.37], [5.69, 5.44, 27.91], [1.9, 5.47, 39.19], [3.8, 6.81, 37.84], [1.9, 5.47, 36.39], [3.8, 6.81, 34.97], [1.9, 5.47, 33.57], [3.8, 6.81, 32.17], [1.91, 5.45, 30.76], [3.8, 6.76, 29.35], [1.91, 5.43, 27.91], [5.7, 8.15, 39.19], [0.0, 9.49, 37.84], [5.7, 8.15, 36.39], [0.0, 9.49, 34.97], [5.7, 8.15, 33.57], [0.0, 9.5, 32.15], [5.68, 8.15, 30.73], [0.0, 9.5, 29.35], [5.71, 8.09, 28.08], [1.9, 8.15, 39.19], [3.8, 9.49, 37.84], [1.9, 8.15, 36.39], [3.8, 9.49, 34.97], [1.9, 8.15, 33.57], [3.8, 9.5, 32.14], [1.91, 8.15, 30.73], [3.8, 9.52, 29.29], [1.89, 8.09, 28.08]], "relaxed_positions_A": [[5.9, 8.11, 6.9], [1.69, 8.11, 6.89], [3.79, 9.57, 7.1], [7.59, 9.23, 7.24], [1.48, 0.01, 7.45], [6.12, 0.01, 7.45], [1.92, 6.7, 8.86], [5.67, 6.7, 8.86], [1.8, 1.2, 9.05], [5.79, 1.2, 9.05], [3.79, 8.3, 8.92], [0.0, 5.51, 9.0], [0.0, 2.12, 8.98], [3.8, 0.72, 8.73], [0.0, 8.55, 9.05], [3.8, 5.18, 8.97], [1.58, 10.7, 10.56], [2.26, 2.7, 10.42], [5.34, 2.7, 10.42], [6.01, 10.7, 10.56], [7.59, 4.04, 10.72], [3.8, 9.26, 10.96], [7.59, 9.32, 10.95], [3.79, 4.1, 10.74], [6.01, 8.07, 11.23], [5.35, 5.36, 11.24], [2.24, 5.36, 11.24], [1.58, 8.07, 11.23], [5.69, 1.34, 12.76], [1.9, 1.34, 12.76], [5.69, 6.71, 12.76], [1.9, 6.71, 12.76], [7.59, 2.68, 12.76], [3.8, 10.74, 12.76], [3.8, 7.57, 12.76], [0.0, 5.85, 12.76], [3.8, 3.16, 12.76], [0.0, 10.26, 12.76], [5.35, 5.37, 14.32], [6.03, 8.05, 14.32], [1.56, 8.05, 14.32], [2.24, 5.37, 14.32], [3.8, 9.39, 14.66], [0.0, 4.03, 14.66], [3.8, 4.03, 14.66], [0.0, 9.39, 14.66], [2.24, 2.68, 15.0], [1.56, 10.74, 15.0], [6.03, 10.74, 15.0], [5.35, 2.68, 15.0], [1.9, 6.71, 16.56], [5.69, 6.71, 16.56], [1.9, 1.34, 16.56], [5.69, 1.34, 16.56], [3.8, 8.05, 16.56], [0.0, 5.37, 16.56], [0.0, 2.2, 16.56], [3.8, 0.48, 16.56], [0.0, 8.53, 16.56], [3.8, 4.89, 16.56], [1.56, 0.0, 18.12], [2.24, 2.68, 18.12], [5.35, 2.68, 18.12], [6.03, 0.0, 18.12], [0.0, 4.03, 18.46], [3.8, 9.39, 18.46], [0.0, 9.39, 18.46], [3.8, 4.03, 18.46], [6.03, 8.05, 18.8], [5.35, 5.37, 18.8], [2.24, 5.37, 18.8], [1.56, 8.05, 18.8], [5.67, 1.41, 20.34], [1.92, 1.41, 20.34], [5.71, 6.67, 20.35], [1.88, 6.67, 20.35], [7.59, 2.71, 20.39], [3.8, 0.03, 20.34], [3.8, 7.57, 20.36], [0.0, 5.87, 20.31], [3.8, 3.17, 20.38], [0.0, 10.28, 20.37], [5.37, 5.33, 21.87], [6.04, 8.04, 21.89], [1.55, 8.04, 21.9], [2.23, 5.33, 21.87], [3.8, 9.25, 22.14], [7.59, 4.0, 22.43], [3.8, 4.09, 22.39], [0.0, 9.33, 22.2], [2.25, 2.69, 22.7], [1.61, 10.7, 22.6], [5.98, 10.7, 22.6], [5.34, 2.69, 22.7], [1.93, 6.67, 24.18], [5.66, 6.66, 24.18], [1.82, 1.24, 24.07], [5.77, 1.24, 24.07], [3.8, 8.22, 24.13], [0.0, 5.49, 24.1], [0.0, 2.12, 24.15], [3.8, 0.79, 24.41], [7.59, 8.64, 24.13], [3.8, 5.14, 24.13], [1.47, 0.01, 25.7], [6.12, 0.01, 25.7], [3.8, 9.6, 26.01], [0.0, 9.26, 26.02], [5.89, 8.04, 26.11], [1.7, 8.04, 26.11], [5.7, 0.12, 39.22], [0.0, 1.47, 37.88], [5.7, 0.13, 36.43], [0.0, 1.47, 35.0], [5.7, 0.13, 33.6], [0.0, 1.46, 32.17], [5.68, 0.15, 30.69], [0.0, 1.52, 29.35], [5.8, 0.16, 27.87], [1.9, 0.12, 39.22], [3.8, 1.47, 37.88], [1.9, 0.13, 36.43], [3.8, 1.47, 35.0], [1.9, 0.13, 33.6], [3.8, 1.46, 32.16], [1.92, 0.15, 30.69], [3.8, 1.48, 29.23], [1.8, 0.16, 27.87], [5.7, 2.81, 39.22], [0.0, 4.15, 37.88], [5.7, 2.81, 36.43], [0.0, 4.15, 35.0], [5.7, 2.81, 33.6], [0.0, 4.15, 32.19], [5.68, 2.82, 30.77], [0.0, 4.14, 29.33], [5.71, 2.81, 27.93], [1.9, 2.81, 39.22], [3.8, 4.15, 37.88], [1.9, 2.81, 36.43], [3.8, 4.15, 35.0], [1.9, 2.81, 33.6], [3.8, 4.15, 32.2], [1.92, 2.82, 30.77], [3.8, 4.13, 29.3], [1.89, 2.81, 27.93], [5.7, 5.49, 39.22], [0.0, 6.84, 37.88], [5.7, 5.5, 36.43], [0.0, 6.84, 35.0], [5.7, 5.5, 33.6], [0.0, 6.84, 32.21], [5.69, 5.47, 30.79], [0.0, 6.77, 29.41], [5.7, 5.47, 27.97], [1.9, 5.49, 39.22], [3.8, 6.84, 37.88], [1.9, 5.5, 36.43], [3.8, 6.84, 35.0], [1.9, 5.5, 33.6], [3.8, 6.84, 32.2], [1.91, 5.47, 30.79], [3.8, 6.78, 29.37], [1.9, 5.47, 27.97], [5.7, 8.18, 39.22], [0.0, 9.52, 37.88], [5.7, 8.18, 36.43], [0.0, 9.52, 35.0], [5.7, 8.18, 33.6], [0.0, 9.53, 32.18], [5.68, 8.17, 30.76], [0.0, 9.54, 29.39], [5.72, 8.13, 28.12], [1.9, 8.18, 39.22], [3.8, 9.52, 37.88], [1.9, 8.18, 36.43], [3.8, 9.52, 35.0], [1.9, 8.18, 33.6], [3.8, 9.53, 32.17], [1.91, 8.17, 30.76], [3.8, 9.55, 29.31], [1.87, 8.13, 28.12]], "largest_force_eV_per_A": 0.022}, "notes_on_the_results": {"warnings": ["La₂Hf₂O₇'s bare levels, and so the dipole, are those of its partly filled plane, and may be far from a real surface's. So may the line-up, where the crystals hardly bond."]}, "run_times": ["structure search with the learned potential PET-MAD and D3 (182 atoms): 519 s on 16 vCPUs (AMD EPYC).", "r²SCAN+rVV10 potentials and edges of a bulk crystal in our DFT code (22 atoms): 9 s on 16 vCPUs (AMD EPYC).", "HSE06 band edges of a bulk crystal in our DFT code (22 atoms): 20 s on 60 vCPUs (AMD EPYC).", "r²SCAN+rVV10 relaxation of a slab in our DFT code, 3 runs (72 to 182 atoms): 78 to 1,064 s each on 16 vCPUs (Intel Xeon).", "r²SCAN+rVV10 single point of a slab in our DFT code (182 atoms): 454 s on 60 vCPUs (Intel Xeon).", "r²SCAN+rVV10 single point of a slab in our DFT code, 2 runs (72 to 110 atoms): 95 to 124 s each on 16 vCPUs (AMD EPYC, Intel Xeon)."]}